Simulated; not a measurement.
{"formula": "Ra4Fe2S4I5", "space_group": "I4/m", "property": "orbital make-up of the electronic states", "method": {"name": "r²SCAN+rVV10, with Löwdin's projections of the states", "program": "our DFT code", "known_error": "In our tests on 61 crystals, our DFT code and VASP agreed within 0.05 eV on a centre and 1 point on a share nine times in ten, but another choice of orbitals often changes a share by 10 to 60% of itself, and typically moves a centre by 0.1 eV, or by 0.3 for an early metal's d and 0.7 for a metal's p."}, "notes": ["Our DFT code projects the states on free atoms' orbitals, made orthogonal by Löwdin's method, and our own script averages over energy, so counts and shares are approximate.", "A shell's centre is the mean energy of the middle 80% of its filled states, over all its element's atoms, and its marks are the means around their 10% and 90% points. Its count includes its share of the bonds, so a formally empty shell has one too.", "Energies are from the valence-band top, and states are counted down to −12 eV, or −17 for S 3p and I 5p. A shell may have gaps between its marks, so its centre is a mean and needn't be a level. Weight in a distant band can pull a mark far out, and the centre too.", "The shares of the highest filled and the lowest empty state are means over any states that are degenerate with them. Those within 0.3 eV can differ, since a flatter band nearby can outweigh that state.", "The rest of the states lies in shells that aren't named, such as most elements' outer s, or in no orbital, as between the atoms. Most metals' empty p shells aren't projected on, so their neighbours' counts and shares take in part of that weight.", "The empty d shell of Ra is projected on for the shares, and not for the counts.", "The d shell of Ra is wide enough to take in part of the neighbours' states, so its weight in the filled states can be too high.", "These states are calculated without spin–orbit coupling, which would split I 5p.", "The remaining notes are on the crystal's structure and ground state.", "Nearly all the compounds of Ra from which the hull is built are copies of like elements' compounds, so a missing competing phase is likelier than usual.", "Without a U, the gap in r²SCAN+rVV10 of a compound with moments on an open d shell can be several times too narrow.", "r²SCAN+rVV10 can choose the wrong magnetic order, or give one to a crystal that really has none."], "caution": "The crystal's structure or ground state is in some doubt; see the notes after the results.", "values": {"filled_shells": {"Fe 3d": {"electrons_per_atom": 6.4, "centre_eV": -3.21, "lower_mark_eV": -4.8, "upper_mark_eV": -0.5}, "S 3p": {"electrons_per_atom": 5.1, "centre_eV": -2.61, "lower_mark_eV": null, "upper_mark_eV": -0.7}, "I 5p": {"electrons_per_atom": 5.7, "centre_eV": -2.0, "lower_mark_eV": -2.9, "upper_mark_eV": -1.2}}, "shares_within_0.3_eV_of_the_valence_band_top_percent": {"S 3p": 46, "Fe 3d": 43, "I 5p": 5, "Ra 6d": 3, "the rest": 4}, "shares_within_0.3_eV_of_the_conduction_band_bottom_percent": {"Fe 3d": 66, "S 3p": 22, "Ra 6d": 5, "I 5p": 1, "the rest": 6}, "shares_of_the_highest_filled_state_percent": {"S 3p": 52, "Fe 3d": 36, "I 5p": 5, "Ra 6d": 3, "the rest": 4}, "shares_of_the_lowest_empty_state_percent": {"Fe 3d": 51, "S 3p": 27, "Ra 6d": 10, "the rest": 11}}, "structure": {"cell": {"a": 14.123, "c": 5.169}, "sites": [["Ra", "8h", 0.0599, 0.2492, 0], ["Fe", "4d", 0, 0.5, 0.25], ["S", "8h", 0.1018, 0.5839, 0], ["I", "2a", 0, 0, 0], ["I", "8h", 0.2961, 0.3691, 0]], "relaxed_in": "r²SCAN+rVV10", "starting_structure": "a guess, made by putting other elements into another crystal's structure, with its cell estimated from like compounds, by learned potentials and a fit to DFT's volumes"}, "ground_state": {"method": "r²SCAN+rVV10", "program": "our DFT code", "energy_above_hull_meV_per_atom": 0, "magnetic_order": "antiferromagnetic", "kind_of_order_is_decided_in_this_method": false}, "notes_on_the_results": {"notes": ["Part of S 3p lies far down, among the s bands, which pull its lower mark down to −4.6 eV, so that isn't given as a value.", "The remaining notes are on the crystal's structure and ground state.", "One compound that might be among its lowest competing phases, Ra₆Fe₂₅S₂₇ (structure by analogy, space group Pm-3m, with 58 atoms in its primitive cell), went uncalculated, so the energy above the hull may be too low.", "The magnetic order is undecided, since the states that were compared may fill their orbitals differently.", "In its magnetic order, a distortion strains the crystal by up to 0.8% and shifts atoms by up to 0.04 Å, which is averaged out in the structure that is given."]}, "run_times": {"this_property": ["Our DFT code, r²SCAN+rVV10 single point with density of states, 2 runs (30 atoms, 3×3×3 k-mesh, 6×6×6 k-mesh for the density of states, spin-polarised): 5.9 to 6.8 min each on 16 vCPUs (AMD EPYC).", "Of these, the runs added for the analysis of the shells (methods run: r²SCAN+rVV10) used 94 vCPU-minutes.", "Of these, the runs added for the analysis of the band edges (methods run: r²SCAN+rVV10) used 1.8 vCPU-hours.", "A calculation may also rest on runs that weren't added for it."]}}